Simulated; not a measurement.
{"reaction": "RuOF4 + TiCl4 → RuOClF3 + TiCl3F", "what": "Exchange of ligands in the gas: F on Ru changes places with Cl on the Ti of TiCl4.", "about": "One reaction of two uncharged molecules in the gas. The first is a precursor for atomic layer or chemical vapour deposition, a fragment of one or the product of its earlier exchanges, and the other a co-reactant, etchant, by-product or radical that it may meet. Such reactions run where doses overlap, and are only analogues of those on a surface. The reaction was listed by rule, so the same pair may react faster in another way, and its molecules may never have been made. Each is taken as a monomer, though some, such as BH3 and many of Al's, dimerise. Formulas show which atoms are joined, and no multiple bonds.", "method": {"program": "PySCF 2.15.1, in Gaussian basis sets with density fitting. Elements beyond Kr have scalar-relativistic core potentials, and lighter ones no relativity.", "search": "The learned potential OrbMol-v2 searched each molecule's shapes, conformers and spins. It sought the path from random guesses with the bonds half made, and by drawing the free molecules together, and followed each saddle down on both sides. Isomers of one complex are taken to interconvert freely.", "structures": "The lowest few forms of each molecule and the lowest path's saddles were relaxed in ωB97X-D3(BJ), in def2-TZVP with def2-SVP on C and H. So were that path's intermediates, and the reactants' complex and the deepest one where the potential binds them by over 34 kJ/mol, in one whole spin. That functional also gave the harmonic vibrations (by finite differences), the dipoles, the Mayer bond orders and the Hirshfeld charges, whose free atoms are spherical, spin-restricted Hartree–Fock ones.", "energies": "Single points on those structures in def2-TZVPD, with no counterpoise correction. ωB97M-V is the main method, and each molecule has the spin that is lowest in it. Open shells are unrestricted, and so is a singlet saddle, pair's complex or molecule with a partly filled d shell, where ωB97X-D3(BJ) finds that lower. Those states were tested for stability only in that functional, from which the others start. The d⁰ molecules of Cr, Ru and Os were tested too, unless a doubt says otherwise, but are taken as open shells only where all four functionals prefer that by 8 kJ/mol or more, since exact exchange favours it. Other singlet molecules are restricted and untested. r²SCAN has no exact exchange, and usually puts barriers too low. Spin–orbit coupling is left out, but for the levels of free O, OH and halogen atoms, which are from separate first-order PBE0 runs in our DFT code.", "CCSD(T)": "On restricted Hartree–Fock orbitals with a frozen core, in def2-TZVPP, plus MP2's change on going to def2-QZVPP. It isn't extrapolated to a complete basis. Transition metals' outer s and p shells, and the d shells of Ga to Br and In to I, are correlated in these valence bases with no counterpoise correction, which overbinds their saddles and complexes (by up to 26 kJ/mol, or 39%, in a few tests in MP2).", "thermal_terms": "Ideal gases at 1 bar, of rigid rotors with unscaled harmonic vibrations, each in one conformer. The entropy of modes under about 100 cm⁻¹ is damped by Grimme's formula. All the methods share these terms.", "rates": "Transition-state theory from the free reactants over each saddle, with Eckart's tunnelling. That is in series with their meeting, as hard spheres 5 Å across, and with the products' parting, by detailed balance with such a meeting (or for a single product, with its falling apart at kT/h). They're forward rates, in the limit of high pressure, with any complex in a steady state. An error of 10 kJ/mol changes one eightfold at 300 °C. The shared entropies' error can be tenfold too, and isn't in the spread."}, "known_errors": ["Against measurements on small molecules, ωB97M-V missed three of our five marks. Its reaction enthalpies are off by 7 kJ/mol on average (8%) in 27 cases with no transition metal, which passed, and by 20 (24%) in 14 with one, which missed. Its 16 rates of abstraction are off threefold on average, which passed. Its 12 other rates are off twentyfold, and their changes between like cases by 106%, which missed. The worst are its only two of transition metals: Ti(NMe2)4 with NH3 is ten million times too slow, for no known reason, and Fe(CO)4 with H2, which changes spin, 20,000 times too fast. Its 20 activation energies are off by 7 kJ/mol (42%), which missed. In that order CCSD(T), which lacks that Ti case, is off by 6%, 16%, elevenfold, eightfold and 21%. Four more cases have no calculated rate. Nearly all the rates are of silanes and germanes, and none is of Mo, W, Ru, Rh or Ir, nor of an exchange between centres, a silylation, an addition to an oxo or a transfer of O.", "In 47 random cases with a rate, most of them small, a separate search from other random starts gave one over ten times higher in 1 (2%), by 300,000 times, and over ten times lower in 2.", "DFT refines only the potential's lowest saddle for a stage, unless that fails. "], "molecules": {"RuOF4": {"spin": "singlet", "other_spins_over_it_kJ_mol": {"triplet": {"ωB97M-V": 39.7, "PW6B95-D3(BJ)": 29.9, "PBE0-D3(BJ)": 22.1, "r²SCAN-D4": 12.0}}, "reacting_bonds": ["Ru–F 1.83 Å, order 0.83"], "charges_e": ["Ru +1.00"], "dipole_D": 2.36, "symmetry_number": 4}, "TiCl4": {"spin": "singlet", "reacting_bonds": ["Ti–Cl 2.16 Å, order 1.20"], "dipole_D": 0.0, "symmetry_number": 12}, "RuOClF3": {"spin": "singlet", "reacting_bonds": ["Ru–Cl 2.20 Å, order 1.06"], "charges_e": ["Ru +0.91"], "dipole_D": 2.18, "symmetry_number": 1}, "TiCl3F": {"spin": "singlet", "reacting_bonds": ["Ti–F 1.73 Å, order 1.03"], "dipole_D": 0.19, "symmetry_number": 3}}, "reaction_enthalpy_at_298_K_kJ_mol": {"ωB97M-V": -64.3, "PW6B95-D3(BJ)": -64.0, "PBE0-D3(BJ)": -63.5, "r²SCAN-D4": -60.2, "CCSD(T)": -61.7, "range": "4.1 kJ/mol, 7% of their mean size", "signs": "agree"}, "of_which_zero_point_kJ_mol": -0.3, "reaction_entropy_at_298_K_J_mol_K": 23.0, "ωB97M-V_reaction_free_energy_at_1_bar_kJ_mol": {"100 °C": -72.9, "200 °C": -75.4, "300 °C": -77.9, "400 °C": -80.4}, "paths": [{"whole_spin": "singlet", "tries": 216, "path": "The lowest that one search found. A lower one may exist.", "another_search": "Those tries were in two searches, of which the other gave a path that DFT didn't confirm whole.", "stages": [{"saddle_between": "the reactants' complex and the products' complex, by descents in DFT", "enthalpy_over_the_free_reactants_at_298_K_kJ_mol": {"ωB97M-V": 10.3, "PW6B95-D3(BJ)": 7.4, "PBE0-D3(BJ)": 15.6, "r²SCAN-D4": 1.1, "CCSD(T)": 5.4, "range": "14.5 kJ/mol, of values near zero", "signs": "too near zero to tell"}, "of_which_zero_point_kJ_mol": 1.4, "entropy_at_298_K_J_mol_K": -160.7, "parting": ["Ru–F 1.93 Å, order 0.56", "Ti–Cl 2.27 Å, order 0.87"], "forming": ["Ru–Cl 2.90 Å, order 0.32", "Ti–F 2.24 Å, order 0.22"], "charge_on_the_first_reactants_atoms_e": 0.09, "structure_Å": "Ru 0.00 0.00 0.00; F -1.29 1.27 -0.11; F -1.34 -0.96 1.00; F -0.28 -1.17 -1.34; F 0.85 1.04 -1.26; O 1.27 -0.44 0.84; Ti -2.09 -0.16 2.96; Cl -2.63 0.73 4.85; Cl -0.32 1.23 2.61; Cl -3.94 0.09 1.87; Cl -1.66 -2.18 3.61"}], "lowest_complexes_found": [{"what": "the products' complex", "enthalpy_over_the_free_reactants_at_298_K_kJ_mol": {"ωB97M-V": -85.4, "PW6B95-D3(BJ)": -89.4, "PBE0-D3(BJ)": -70.5, "r²SCAN-D4": -85.8, "range": "18.9 kJ/mol, 23% of their mean size", "signs": "agree"}, "entropy_at_298_K_J_mol_K": -158.6, "parting": ["Ru–F 2.18 Å, order 0.36", "Ti–Cl 4.38 Å, order 0.00"], "forming": ["Ru–Cl 2.20 Å, order 1.15", "Ti–F 1.92 Å, order 0.53"], "other_bonds_between_the_two": ["F–Ti 2.31 Å, order 0.21", "F–Ti 2.26 Å, order 0.23", "O–Cl 3.00 Å, order 0.14"], "charge_on_the_first_reactants_atoms_e": 0.03}]}], "rates": {"°C": [100, 200, 300, 400], "log10_rate_constant_cm3_per_molecule_and_s": {"ωB97M-V": [-16.3, -15.9, -15.6, -15.4], "PW6B95-D3(BJ)": [-15.9, -15.6, -15.4, -15.2], "PBE0-D3(BJ)": [-17.1, -16.5, -16.1, -15.8], "r²SCAN-D4": [-15.1, -14.9, -14.8, -14.7], "CCSD(T)": [-15.6, -15.4, -15.2, -15.0], "range": [2.0, 1.6, 1.3, 1.1]}, "ωB97M-V_log10_chance_per_collision": [-6.7, -6.3, -6.1, -5.9], "ωB97M-V_limited_at_300_°C_by": "a saddle", "ωB97M-V_tunnelling_factor_at_the_highest_saddle": [1.0, 1.0, 1.0, 1.0]}, "run_times": ["search over shapes, conformers and spins, with the learned potential OrbMol-v2, 4 runs (5 to 6 atoms): 16 to 30 s each on 4 vCPUs (AMD EPYC, Intel Xeon).", "ωB97X-D3(BJ) relaxations and vibrations, and single points in four functionals, in PySCF, 2 runs (6 atoms): 3,253 to 6,609 s each on 16 vCPUs (AMD EPYC).", "ωB97X-D3(BJ) relaxations and vibrations, and single points in four functionals, in PySCF, 2 runs (5 atoms): 141 to 186 s each on 8 vCPUs (AMD EPYC).", "search for a reaction's path, with the learned potential OrbMol-v2, 2 runs (11 atoms): 321 to 448 s each on 16 vCPUs (AMD EPYC).", "ωB97X-D3(BJ) saddle search and vibrations, and single points in four functionals, in PySCF (11 atoms): 17,880 s on 16 vCPUs (AMD EPYC).", "ωB97X-D3(BJ) relaxation of a complex, its vibrations, and single points in four functionals, in PySCF, 2 runs (11 atoms): 2,692 to 2,936 s each on 16 vCPUs (AMD EPYC).", "ωB97X-D3(BJ) single points along a path, and a saddle search from its top, in PySCF (11 atoms): 9,997 s on 16 vCPUs (Intel Xeon).", "CCSD(T) in a triple-zeta basis, and MP2 in that and a quadruple-zeta one, in PySCF (11 atoms): 12,078 s on 32 vCPUs (AMD EPYC).", "CCSD(T) in a triple-zeta basis, and MP2 in that and a quadruple-zeta one, in PySCF, 4 runs (5 to 6 atoms): 345 to 816 s each on 8 vCPUs (AMD EPYC, Intel Xeon)."]}